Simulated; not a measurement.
{"material": "Pnma Ni₂Si(001) on P4₁2₁2 TeO₂(100)", "family": "metals on semiconductors and insulators", "design": {"substrate": "TeO2", "film": "Ni2Si", "fit": 1}, "method": "One abrupt interface between two stoichiometric slabs in vacuum, at 0 K, with the film strained to the substrate. Indices are on the axes of each space group's standard setting. Each crystal was relaxed beforehand in r²SCAN+rVV10 in VASP. The learned potential PET-MAD ranked its faces and endings, and with D3 chose the arrangement, and but for magnetic metals and some other magnets set the film's thinning and inner displacements and each slab's far face, which DFT holds as they are. r²SCAN+rVV10 in our DFT code (PAW, 480 eV, dipole correction) relaxed up to 6 Å on each side of the interface, and the same atoms of each slab alone, for up to three pairs of endings. The values are those of the pair with the highest work of separation less the cost of its two cuts, which is the potential's less what the bare slabs gain in DFT. Band edges are those of the unstrained bulk crystals in HSE06, plus any spin–orbit shift from r²SCAN in VASP, lined up by the atoms' potentials in each slab's middle, and followed to the interface along any field there.", "check_against_measurements": {"summary": "The barriers were compared with published measurements on 249 pairs, whatever face was measured and with a pair's two barriers related by its measured gap, and were 0.45 eV off for electrons and 0.53 for holes (root mean square), with the largest misses on wide gaps. Their differences between two substrates under one metal beat predicting none, though for electrons only narrowly without the gaps of over 5 eV, but those between two metals on one substrate didn't: they were 0.44 eV off against 0.38, though 70% of those measured at 0.2 eV or more had the right sign. The works were compared with those of 62 pairs, mostly from liquid drops on ceramics or glass and then raised by 28% (the median by which the solid metals' calculated surface energies exceed their liquids' measured surface tensions), and were 0.76 J/m² too high on average, most of all on nitrides, SiC and diamond, and their differences were worse than predicting none (1.04 against 0.54 J/m²). The dipole is unchecked. Where two metals' barriers were calculated to differ by 0.65 eV or more, the measured difference was typically a third of that, so a ranking of metals is the calculation's, and may not hold in real contacts. The 25 electron barriers that were calculated at 0.6 eV or less, with 1.5 eV or more for holes, were 0.5 eV too low on average. About a fifth of the library was added after this comparison: most of its magnets, ordered alloys and semimetals, every crystal of over 24 atoms, and those with Pr, Nd or a noble gas. Eleven electron barriers with those metals, seven of them Cr's, were then 0.77 eV off, or 0.43 without Cr on BN, which was 2.2 eV too low. Three more were stopped unfinished.", "properties": {"electron barrier": {"bar": "missed, with an error in a change of substrate of 0.63 eV, against a bar of 0.40 and 1.31 for predicting no change", "least_change_taken_as_resolved": "0.65 eV"}, "hole barrier": {"bar": "missed, with an error in a change of substrate of 0.80 eV, against a bar of 0.40 and 1.71 for predicting no change", "least_change_taken_as_resolved": "0.8 eV"}}, "failed": {"a barrier's change between two metals on one substrate": "an error of 0.44 eV, against a bar of 0.40 and 0.38 for predicting no change", "work of separation": "an error in a change of 1.04 J/m², against a bar of 0.45 and 0.54 for predicting no change"}}, "known_limit": "Against measurements of liquid metals on crystals with a gap, this method's works of separation did worse than predicting no change. They are those of ideal, clean faces, and can be many times the measured ones, above all on diamond, SiC and nitrides.", "warnings": ["Nothing tests how far the two crystals would react in time, or whether this interface could be grown. Other faces, endings or oxygen contents can give very different values."], "caution": "Some of these results are doubtful; see the notes after them.", "substrate": {"formula": "TeO2", "space_group": "P4_12_12", "lattice_lengths_A": [4.776, 4.776, 7.6], "face": "(100)", "cells_in_the_ending": 1, "outer_planes_before_relaxing": "Te, O at 0.5 Å, O₂ at 1.1 Å, O at 1.6 Å (the cut goes through a plane of Te₂, and leaves it partly filled, with Te)", "on_the_relaxed_bare_face": "each element's outermost atom lies at a depth of 0.0 Å for Te and 0.2 Å for O", "hse06_gap_eV": 4.13, "r2scan_rvv10_gap_without_spin_orbit_coupling_eV": 3.46, "spin_orbit_coupling_included": true, "bare_ionisation_energy_eV": 6.53, "bare_electron_affinity_eV": 2.41}, "film": {"formula": "Ni2Si", "space_group": "Pnma", "lattice_lengths_A": [4.913, 3.698, 6.996], "face": "(001)", "cells_in_the_ending": 1, "outer_planes_before_relaxing": "Si, Ni at 0.4 Å, Ni at 1.2 Å, Si at 1.6 Å", "on_the_relaxed_bare_face": "each element's outermost atom lies at a depth of 0.0 Å for Si and 0.3 Å for Ni", "note": "The lattice lengths are the unstrained crystal's, and the bare levels the strained film's.", "bare_work_function_eV": 5.04}, "fit": "2 cells of Ni₂Si(001) on 1 of TeO₂(100), with [100] along [010], in 36.3 Å² and 96 atoms; the film is strained by +2.8% and −2.8% in the plane and +0.1% along its normal", "values": {"electron_barrier_eV": 2.2, "hole_barrier_eV": 1.92, "work_of_separation_J_per_m2": 2.01, "shortest_distance_across_A": 1.59, "interface_dipole_eV": 0.43}, "standard_errors": {}, "definitions": {"electron_barrier_eV": "The substrate's conduction edge less the Fermi level.", "hole_barrier_eV": "The Fermi level less the substrate's valence edge.", "work_of_separation_J_per_m2": "The energy to part the interface into two relaxed slabs, with the film still strained.", "shortest_distance_across_A": "The shortest distance between an atom of the substrate and one of the film.", "interface_dipole_eV": "How far joining raises the film's levels against the substrate's, from where a common vacuum level puts them."}, "search": ["the learned potential PET-MAD, with D3's dispersion, relaxed 96 placings of 3 pairs of endings, and has a work of separation of 2.18 J/m² for this one", "TeO₂ ends, before relaxing and in one cell of its face, in Te, O at 0.5 Å, O₂ at 1.1 Å, O at 1.6 Å (the cut goes through a plane of Te₂, and leaves it partly filled, with Te)", "Ni₂Si ends, before relaxing and in one cell of its face, in Si, Ni at 0.4 Å, Ni at 1.2 Å, Si at 1.6 Å"], "other_endings": ["in the same DFT with Ni₂Si ending in Ni, Si at 0.6 Å, Ni at 1.0 Å, Ni at 1.9 Å, which ranks 0.43 J/m² behind: electron barrier 2.13 eV, hole barrier 1.99 eV, dipole +0.14 eV and work of separation 1.53 J/m², with a bare work function of 4.68 eV for Ni₂Si and Si–O nearest across (its joined cell's furthest atom, of O, moved 1.86 Å; less sure, for a rearranged joined cell and the start of a reaction or of mixing)", "in the same DFT with Ni₂Si ending in Ni, Si at 0.4 Å, Ni at 1.0 Å, Ni at 1.6 Å, which ranks 0.46 J/m² behind: electron barrier 2.34 eV, hole barrier 1.78 eV, dipole −0.13 eV and work of separation 1.49 J/m², with a bare work function of 4.62 eV for Ni₂Si and Si–O nearest across (its joined cell's furthest atom, of Te, moved 1.66 Å; less sure, for a rearranged joined cell and the start of a reaction or of mixing)"], "bonding": "shortest distance across 1.59 Å (Si–O, the film's atom first); contacts within 1.17 times their covalent radii and 0.7 Å of both atoms' shortest: Si–O 5.5 per nm² at 1.59–1.62 Å, Ni–O 5.5 per nm² at 1.95–2.01 Å, Ni–Te 5.5 per nm² at 2.58–2.60 Å", "structure": {"cell_A": [[4.776, 0.0, 0.0], [0.0, 7.6, 0.0], [0.0, 0.0, 48.0]], "symbols": "Te O O O O Te Te O O O O Te Te O O O O Te Te O O O O Te Te O O O O Te Te O O O O Te Te O O O O Te Te O O O O Te Ni Ni Si Ni Ni Si Ni Ni Si Ni Ni Si Ni Ni Si Ni Ni Si Ni Ni Si Ni Ni Si Ni Ni Si Ni Ni Si Ni Ni Si Ni Ni Si Ni Ni Si Ni Ni Si Ni Ni Si Ni Ni Si", "substrate_atoms": 48, "positions_from_the_learned_potential_A": [[4.68, 7.51, 7.29], [3.18, 6.4, 7.46], [1.65, 4.14, 8.26], [4.06, 1.51, 8.02], [0.88, 6.99, 8.85], [2.24, 5.55, 9.24], [2.48, 2.03, 9.5], [3.62, 3.41, 10.08], [0.72, 5.25, 10.68], [3.12, 0.58, 10.59], [1.24, 2.41, 11.14], [0.12, 3.82, 11.75], [4.64, 0.01, 11.91], [3.52, 6.19, 12.46], [1.73, 4.29, 13.01], [4.12, 1.41, 13.08], [1.16, 7.11, 13.58], [2.28, 5.7, 14.13], [2.5, 1.9, 14.35], [3.62, 3.31, 14.9], [0.66, 5.21, 15.4], [3.04, 0.49, 15.47], [1.23, 2.39, 15.97], [0.11, 3.8, 16.52], [4.67, 0.0, 16.74], [3.54, 6.19, 17.28], [1.73, 4.29, 17.78], [4.12, 1.41, 17.86], [1.16, 7.11, 18.36], [2.28, 5.7, 18.91], [2.5, 1.9, 19.12], [3.62, 3.31, 19.67], [0.66, 5.21, 20.17], [3.04, 0.49, 20.25], [1.23, 2.35, 20.81], [0.17, 3.83, 21.39], [4.66, 0.12, 21.54], [3.5, 6.26, 22.13], [1.59, 4.44, 22.66], [3.93, 1.55, 22.53], [1.1, 7.29, 23.22], [2.36, 5.97, 23.71], [3.07, 1.74, 24.41], [4.72, 2.34, 25.02], [2.34, 6.36, 26.73], [3.39, 7.51, 24.64], [2.43, 1.98, 26.6], [4.6, 4.28, 26.38], [2.42, 0.51, 40.71], [0.07, 0.51, 40.28], [3.64, 6.21, 39.95], [1.4, 6.21, 39.41], [3.06, 0.51, 38.47], [0.82, 0.51, 38.16], [4.41, 6.21, 37.52], [2.02, 6.21, 36.93], [3.21, 0.51, 36.24], [0.7, 0.51, 35.87], [3.85, 6.22, 35.07], [1.34, 6.2, 34.67], [2.51, 0.51, 34.02], [0.12, 0.51, 33.42], [3.74, 6.21, 32.77], [1.46, 6.19, 32.38], [3.11, 0.51, 31.57], [0.83, 0.51, 31.23], [4.43, 6.2, 30.49], [2.04, 6.19, 29.97], [3.1, 0.5, 29.27], [0.56, 0.52, 28.97], [3.76, 6.18, 28.04], [1.21, 6.33, 27.84], [2.42, 4.31, 40.71], [0.07, 4.31, 40.28], [3.64, 2.41, 39.95], [1.4, 2.41, 39.41], [3.06, 4.31, 38.47], [0.82, 4.31, 38.16], [4.41, 2.41, 37.52], [2.02, 2.41, 36.93], [3.21, 4.31, 36.24], [0.7, 4.31, 35.87], [3.85, 2.42, 35.07], [1.34, 2.4, 34.67], [2.51, 4.31, 34.02], [0.12, 4.31, 33.42], [3.74, 2.41, 32.77], [1.47, 2.42, 32.37], [3.11, 4.31, 31.59], [0.83, 4.3, 31.15], [4.42, 2.41, 30.49], [2.03, 2.41, 29.92], [3.18, 4.3, 29.3], [0.72, 4.25, 28.82], [3.8, 2.43, 28.0], [1.27, 2.21, 27.71]], "relaxed_positions_A": [[4.68, 7.51, 7.29], [3.18, 6.4, 7.46], [1.65, 4.14, 8.26], [4.06, 1.51, 8.02], [0.88, 6.99, 8.85], [2.24, 5.55, 9.24], [2.48, 2.03, 9.5], [3.62, 3.41, 10.08], [0.72, 5.25, 10.68], [3.12, 0.58, 10.59], [1.24, 2.41, 11.14], [0.12, 3.82, 11.75], [4.64, 0.01, 11.91], [3.52, 6.19, 12.46], [1.73, 4.29, 13.01], [4.12, 1.41, 13.08], [1.16, 7.11, 13.58], [2.28, 5.7, 14.13], [2.5, 1.9, 14.35], [3.62, 3.31, 14.9], [0.66, 5.21, 15.4], [3.04, 0.49, 15.47], [1.23, 2.39, 15.97], [0.11, 3.8, 16.52], [4.67, 0.0, 16.74], [3.54, 6.19, 17.28], [1.73, 4.29, 17.78], [4.12, 1.41, 17.86], [1.16, 7.11, 18.36], [2.28, 5.7, 18.91], [2.5, 1.9, 19.12], [3.62, 3.31, 19.67], [0.66, 5.21, 20.17], [3.04, 0.49, 20.25], [1.23, 2.36, 20.82], [0.17, 3.84, 21.38], [4.68, 0.11, 21.5], [3.55, 6.25, 22.11], [1.6, 4.45, 22.65], [3.95, 1.53, 22.51], [1.15, 7.28, 23.16], [2.39, 5.96, 23.66], [3.04, 1.72, 24.32], [4.65, 2.42, 24.92], [2.36, 6.36, 26.73], [3.42, 7.53, 24.61], [2.42, 1.94, 26.61], [4.63, 4.23, 26.35], [2.37, 0.51, 40.75], [0.02, 0.51, 40.32], [3.58, 6.21, 39.98], [1.35, 6.21, 39.44], [3.01, 0.51, 38.51], [0.76, 0.51, 38.2], [4.36, 6.21, 37.56], [1.97, 6.21, 36.97], [3.16, 0.51, 36.28], [0.65, 0.5, 35.91], [3.8, 6.21, 35.11], [1.29, 6.2, 34.71], [2.46, 0.5, 34.06], [0.07, 0.5, 33.46], [3.65, 6.2, 32.8], [1.39, 6.18, 32.41], [3.05, 0.5, 31.61], [0.8, 0.5, 31.24], [4.38, 6.19, 30.55], [1.98, 6.16, 29.95], [3.08, 0.48, 29.31], [0.53, 0.5, 28.97], [3.74, 6.15, 28.09], [1.18, 6.32, 27.8], [2.37, 4.31, 40.75], [0.02, 4.31, 40.32], [3.58, 2.41, 39.98], [1.35, 2.41, 39.44], [3.01, 4.31, 38.51], [0.76, 4.31, 38.2], [4.36, 2.41, 37.56], [1.97, 2.41, 36.97], [3.16, 4.31, 36.28], [0.65, 4.3, 35.91], [3.8, 2.41, 35.11], [1.29, 2.4, 34.71], [2.46, 4.3, 34.06], [0.07, 4.3, 33.46], [3.66, 2.4, 32.8], [1.4, 2.41, 32.39], [3.06, 4.3, 31.62], [0.79, 4.29, 31.16], [4.36, 2.4, 30.53], [1.98, 2.4, 29.89], [3.17, 4.28, 29.33], [0.67, 4.24, 28.81], [3.78, 2.44, 28.01], [1.24, 2.18, 27.7]], "largest_force_eV_per_A": 0.05}, "notes_on_the_results": {"warnings": ["TeO₂'s bare levels, and so the dipole, are those of its partly filled plane, and may be far from a real surface's. So may the line-up, where the crystals hardly bond.", "The joined cell has rearranged, moving an atom of O in TeO₂ by 2.7 Å, and another search could end elsewhere.", "The crystals have begun to react or mix, and the values include that. These atoms have lost at least half of their shortest bonds to their own crystal, and are bonded to the other: 2 O of TeO₂ (from Te to Si) and 1 Te of TeO₂ (from O to Ni)."]}, "run_times": ["structure search with the learned potential PET-MAD and D3 (96 atoms): 422 s on 16 vCPUs (AMD EPYC).", "r²SCAN+rVV10 potentials and edges of a bulk crystal in our DFT code (12 atoms): 5 s on 16 vCPUs (AMD EPYC).", "HSE06 band edges of a bulk crystal in our DFT code (12 atoms): 10 s on 16 vCPUs (AMD EPYC).", "r²SCAN+rVV10 relaxation of a slab in our DFT code, 7 runs (48 to 96 atoms): 29 to 491 s each on 16 vCPUs (AMD EPYC, Intel Xeon).", "r²SCAN+rVV10 single point of a slab in our DFT code, 7 runs (48 to 96 atoms): 31 to 180 s each on 16 vCPUs (AMD EPYC, Intel Xeon)."]}